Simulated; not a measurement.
{"formula": "Sr6ZnOs2O12", "space_group": "C2/m", "property": "effective masses", "method": {"name": "r²SCAN without spin–orbit coupling or phonons, as the bare bands' conductivity masses, averaged over each edge's carriers at 300 K", "program": "The DFT code and BoltzTraP2 26.3.1"}, "notes": ["A carrier's mass is the harmonic mean over directions.", "The distance to the next band is the least at one k-point, among the states within 0.1 eV of the edge.", "Spin–orbit coupling on its heavy atoms can change the masses markedly.", "The moments are held in their order, which a real crystal may have lost at 300 K. Another order, even of nearly the same energy, can halve or double a heavy mass.", "Values are capped at 50 mₑ. A heavier mass is only rough, and the interpolation's noise can make it far too light.", "The calculated cell is nearly 3 copies of a smaller one. That folds the bands, so the next band can be the same one, brought from another wavevector.", "The remaining notes are on the crystal's structure and ground state.", "With spin–orbit coupling a gap in r²SCAN is usually too narrow, so it needn't be nearer the real one than the gap without.", "The magnetic orders were compared without spin–orbit coupling, which is strong on Os, and can change which is lowest.", "r²SCAN can choose the wrong magnetic order, or give one to a crystal that really has none."], "caution": "Some of these results are doubtful; see the notes after them.", "values": {"electron_mass_mₑ": 10, "electron_masses_by_direction_mₑ": {"along b": 6.6, "along c": 8.0, "normal to the bc plane": "over 50"}, "electron_density_of_states_mass_mₑ": 12, "effective_density_of_conduction_states_at_300_K_per_cm3": 1.1e+21, "distance_to_the_next_conduction_band_of_its_spin_eV": 0.01, "hole_mass_mₑ": 2.4, "hole_masses_by_direction_mₑ": {"along b": 0.85, "at 2° from a": 11, "at 2° from the normal to the ab plane": "over 50"}, "hole_density_of_states_mass_mₑ": 8.1, "effective_density_of_valence_states_at_300_K_per_cm3": 5.7e+20, "distance_to_the_next_valence_band_of_its_spin_eV": 0.01}, "structure": {"cell": {"a": 16.715, "b": 5.576, "c": 6.885, "beta": 113.84}, "sites": [["Sr", "4i", 0.1103, 0, 0.7086], ["Sr", "4i", 0.2057, 0, 0.293], ["Sr", "4i", 0.4519, 0, 0.7138], ["Zn", "2a", 0, 0, 0], ["Os", "4i", 0.3319, 0, 0.0008], ["O", "4e", 0.25, 0.25, 0], ["O", "4i", 0.0558, 0, 0.3313], ["O", "4i", 0.2798, 0, 0.682], ["O", "4i", 0.3858, 0, 0.3174], ["O", "8j", 0.0873, 0.2607, 0.0011]], "relaxed_in": "r²SCAN", "starting_structure": "a guess, made by putting other elements into another crystal's structure, and relaxing or resizing it with learned potentials"}, "ground_state": {"method": "r²SCAN", "program": "dft", "energy_above_hull_meV_per_atom": 0, "magnetic_order": "antiferromagnetic"}, "notes_on_the_results": {"notes": ["Electrons: 6.56 mₑ along b, 7.97 along c and 66 normal to the bc plane, with a harmonic mean of 10.2. Their density-of-states mass, with all bands and valleys, is 12.1 mₑ. At the edge's own wavevector, the next band of its spin lies 0.06 eV higher. Among the states within 0.1 eV of the edge, that vertical distance falls to about 0.01 eV.", "Holes: 0.85 mₑ along b, 11.3 at 2° from a and over 99 at 2° from the normal to the ab plane, with a harmonic mean of 2.36. Their density-of-states mass, with all bands and valleys, is 8.05 mₑ. At the edge's own wavevector, the next band of its spin lies 0.27 eV lower. Among the states within 0.1 eV of the edge, that vertical distance falls to about 0.01 eV.", "The gap of these bands, 1.44 eV, is well under HSE06's, 2.71, so their edges may be other states than the real ones, or have other shapes.", "The remaining notes are on the crystal's structure and ground state.", "Without a U, the gap in r²SCAN of a compound with moments on an open d shell can be several times too narrow."], "on_the_method": {"known_error": "We have no test on magnets or on bands as narrow as its electrons', whose masses depend strongly on the functional, and whose real carriers often hop as small polarons."}}, "run_times": {"this_property": ["r²SCAN single point with band energies, 6 runs (21 atoms, 144 k-points, spin-polarised): from 34 s (bands at 1 k-point) to 3.2 min (bands at 320 k-points) on 16 vCPUs (Intel Xeon), summing to 12 min.", "BoltzTraP2, band interpolation and Boltzmann transport (21 atoms, 12 bands, 570 irreducible k-points): 8 s on 4 vCPUs (AMD EPYC).", "Together these used 3.3 vCPU-hours."]}}